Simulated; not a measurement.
{"material": "P4/mmm SrNb₄O₆(001) on P4₂/nmc HfO₂(001)", "family": "metals on semiconductors and insulators", "design": {"substrate": "HfO2 P4_2/nmc", "film": "SrNb4O6", "fit": 1}, "method": "One abrupt interface between two stoichiometric slabs in vacuum, at 0 K, with the film strained to the substrate. Indices are on the axes of each space group's standard setting. Each crystal was relaxed beforehand in r²SCAN+rVV10 in VASP. The learned potential PET-MAD ranked its faces and endings, and with D3 chose the arrangement, and but for magnetic metals and some other magnets set the film's thinning and inner displacements and each slab's far face, which DFT holds as they are. r²SCAN+rVV10 in our DFT code (PAW, 480 eV, dipole correction) relaxed up to 6 Å on each side of the interface, and the same atoms of each slab alone, for up to three pairs of endings. The values are those of the pair with the highest work of separation less the cost of its two cuts, which is the potential's less what the bare slabs gain in DFT. Band edges are those of the unstrained bulk crystals in HSE06, plus any spin–orbit shift from r²SCAN in VASP, lined up by the atoms' potentials in each slab's middle, and followed to the interface along any field there.", "check_against_measurements": {"summary": "The barriers were compared with published measurements on 249 pairs, whatever face was measured and with a pair's two barriers related by its measured gap, and were 0.45 eV off for electrons and 0.53 for holes (root mean square), with the largest misses on wide gaps. Their differences between two substrates under one metal beat predicting none, though for electrons only narrowly without the gaps of over 5 eV, but those between two metals on one substrate didn't: they were 0.44 eV off against 0.38, though 70% of those measured at 0.2 eV or more had the right sign. The works were compared with those of 62 pairs, mostly from liquid drops on ceramics or glass and then raised by 28% (the median by which the solid metals' calculated surface energies exceed their liquids' measured surface tensions), and were 0.76 J/m² too high on average, most of all on nitrides, SiC and diamond, and their differences were worse than predicting none (1.04 against 0.54 J/m²). The dipole is unchecked. Where two metals' barriers were calculated to differ by 0.65 eV or more, the measured difference was typically a third of that, so a ranking of metals is the calculation's, and may not hold in real contacts. The 25 electron barriers that were calculated at 0.6 eV or less, with 1.5 eV or more for holes, were 0.5 eV too low on average. About a fifth of the library was added after this comparison: most of its magnets, ordered alloys and semimetals, every crystal of over 24 atoms, and those with Pr, Nd or a noble gas. Eleven electron barriers with those metals, seven of them Cr's, were then 0.77 eV off, or 0.43 without Cr on BN, which was 2.2 eV too low. Three more were stopped unfinished.", "properties": {"electron barrier": {"bar": "missed, with an error in a change of substrate of 0.63 eV, against a bar of 0.40 and 1.31 for predicting no change", "least_change_taken_as_resolved": "0.65 eV"}, "hole barrier": {"bar": "missed, with an error in a change of substrate of 0.80 eV, against a bar of 0.40 and 1.71 for predicting no change", "least_change_taken_as_resolved": "0.8 eV"}}, "failed": {"a barrier's change between two metals on one substrate": "an error of 0.44 eV, against a bar of 0.40 and 0.38 for predicting no change", "work of separation": "an error in a change of 1.04 J/m², against a bar of 0.45 and 0.54 for predicting no change"}}, "known_limit": "Against measurements of liquid metals on crystals with a gap, this method's works of separation did worse than predicting no change. They are those of ideal, clean faces, and can be many times the measured ones, above all on diamond, SiC and nitrides.", "warnings": ["Nothing tests how far the two crystals would react in time, or whether this interface could be grown. Other faces, endings or oxygen contents can give very different values."], "substrate": {"formula": "HfO2", "space_group": "P4_2/nmc", "lattice_lengths_A": [3.564, 3.564, 5.152], "face": "(001)", "cells_in_the_ending": 1, "outer_planes_before_relaxing": "O, Hf at 1.0 Å, O at 2.1 Å, O at 2.6 Å", "on_the_relaxed_bare_face": "each element's outermost atom lies at a depth of 0.0 Å for O and 0.9 Å for Hf", "hse06_gap_eV": 6.3, "r2scan_rvv10_gap_without_spin_orbit_coupling_eV": 5.16, "spin_orbit_coupling_included": true, "bare_ionisation_energy_eV": 9.08, "bare_electron_affinity_eV": 2.77}, "film": {"formula": "SrNb4O6", "space_group": "P4/mmm", "lattice_lengths_A": [4.162, 4.162, 16.19], "face": "(001)", "cells_in_the_ending": 1, "outer_planes_before_relaxing": "SrO, NbO₂ at 2.0 Å", "on_the_relaxed_bare_face": "each element's outermost atom lies at a depth of 0.0 Å for O, 0.1 Å for Sr and 2.0 Å for Nb", "note": "The lattice lengths are the unstrained crystal's, and the bare levels the strained film's.", "bare_work_function_eV": 2.34}, "fit": "4 cells of SrNb₄O₆(001) on 5 of HfO₂(001), with [010] along [120], in 63.5 Å² and 193 atoms; the film is strained by −4.3% and −4.3% in the plane and +2.5% along its normal", "values": {"electron_barrier_eV": 1.31, "hole_barrier_eV": 5.0, "work_of_separation_J_per_m2": 1.05, "shortest_distance_across_A": 2.46, "interface_dipole_eV": -1.74}, "standard_errors": {}, "definitions": {"electron_barrier_eV": "The substrate's conduction edge less the Fermi level.", "hole_barrier_eV": "The Fermi level less the substrate's valence edge.", "work_of_separation_J_per_m2": "The energy to part the interface into two relaxed slabs, with the film still strained.", "shortest_distance_across_A": "The shortest distance between an atom of the substrate and one of the film.", "interface_dipole_eV": "How far joining raises the film's levels against the substrate's, from where a common vacuum level puts them."}, "search": ["the learned potential PET-MAD, with D3's dispersion, relaxed 32 placings of 2 pairs of endings, and has a work of separation of 1.57 J/m² for this one", "HfO₂ ends, before relaxing and in one cell of its face, in O, Hf at 1.0 Å, O at 2.1 Å, O at 2.6 Å", "SrNb₄O₆ ends, before relaxing and in one cell of its face, in SrO, NbO₂ at 2.0 Å"], "other_endings": ["in the same DFT with SrNb₄O₆ ending in NbO₂, Nb₂O at 2.2 Å, which ranks 0.23 J/m² behind: electron barrier 0.81 eV, hole barrier 5.50 eV, dipole −0.77 eV and work of separation 0.82 J/m², with a bare work function of 2.81 eV for SrNb₄O₆ and Nb–O nearest across (its joined cell's furthest atom, of O, moved 0.38 Å; less sure, for an unsettled relaxation)"], "bonding": "shortest distance across 2.46 Å (Sr–O, the film's atom first); contacts within 1.17 times their covalent radii and 0.7 Å of both atoms' shortest: Sr–O 9.4 per nm² at 2.46–2.95 Å", "structure": {"cell_A": [[3.564, 7.128, 0.0], [-7.128, 3.564, 0.0], [0.0, 0.0, 48.0]], "symbols": "O Hf O O Hf O O Hf O O Hf O O Hf O O Hf O O Hf O O Hf O O Hf O O Hf O O Hf O O Hf O O Hf O O Hf O O Hf O O Hf O O Hf O O Hf O O Hf O O Hf O O Hf O O Hf O O Hf O O Hf O O Hf O O Hf O O Hf O O Hf O O Hf O O Hf O O Hf O O Hf O O Hf O O Hf O O Hf O O O Nb Nb Nb O Nb O O O Nb Nb Nb O O Sr O Nb O O O Sr O O Nb Nb Nb O Nb O O O Nb Nb Nb O O Sr O Nb O O O Sr O O Nb Nb Nb O Nb O O O Nb Nb Nb O O Sr O Nb O O O Sr O O Nb Nb Nb O Nb O O O Nb Nb Nb O O Sr O Nb O O O Sr", "substrate_atoms": 105, "positions_from_the_learned_potential_A": [[-1.81, 3.57, 6.72], [-1.8, 5.35, 7.67], [-3.59, 5.36, 8.6], [-1.8, 3.57, 9.33], [-3.59, 3.56, 10.3], [-3.57, 5.35, 11.3], [-1.78, 3.56, 11.9], [-1.78, 5.35, 12.91], [-3.56, 5.35, 13.95], [-1.78, 3.56, 14.45], [-3.56, 3.56, 15.49], [-3.56, 5.35, 16.53], [-1.78, 3.56, 17.03], [-1.78, 5.35, 18.07], [-3.56, 5.39, 19.15], [-1.8, 3.6, 19.67], [-3.57, 3.58, 20.63], [-3.87, 5.39, 21.68], [-2.11, 3.59, 22.4], [-1.94, 5.39, 23.21], [-3.83, 5.59, 24.26], [-1.81, 7.14, 6.72], [-1.8, 8.92, 7.67], [-3.59, 8.92, 8.6], [-1.8, 7.14, 9.33], [-3.59, 7.13, 10.3], [-3.57, 8.91, 11.3], [-1.78, 7.13, 11.9], [-1.78, 8.91, 12.91], [-3.56, 8.91, 13.95], [-1.78, 7.13, 14.45], [-3.56, 7.13, 15.49], [-3.56, 8.91, 16.53], [-1.78, 7.13, 17.03], [-1.78, 8.91, 18.07], [-3.56, 8.96, 19.16], [-1.8, 7.18, 19.67], [-3.56, 7.17, 20.62], [-3.89, 8.93, 21.73], [-2.11, 7.2, 22.41], [-1.77, 8.93, 23.29], [-3.59, 8.93, 24.41], [-5.37, 3.57, 6.72], [-5.37, 5.35, 7.67], [-0.02, 1.79, 8.6], [-5.37, 3.57, 9.33], [3.54, 7.13, 10.3], [-0.0, 1.78, 11.3], [-5.34, 3.56, 11.9], [-5.35, 5.35, 12.91], [0.0, 1.78, 13.95], [-5.35, 3.56, 14.45], [0.0, 0.0, 15.49], [0.0, 1.78, 16.53], [-5.35, 3.56, 17.03], [-5.35, 5.35, 18.07], [0.0, 1.82, 19.15], [-5.36, 3.6, 19.68], [-3.56, 10.68, 20.62], [-0.24, 1.8, 21.69], [-5.61, 3.54, 22.4], [-5.51, 5.39, 23.18], [-0.17, 1.55, 24.3], [1.76, 3.57, 6.72], [1.76, 5.35, 7.67], [-0.02, 5.36, 8.6], [1.76, 3.57, 9.33], [-0.02, 3.56, 10.3], [-0.0, 5.35, 11.3], [-5.34, 7.13, 11.9], [1.78, 5.35, 12.91], [-0.0, 5.35, 13.95], [1.78, 3.56, 14.45], [0.0, 3.56, 15.49], [-0.0, 5.35, 16.53], [1.78, 3.56, 17.03], [1.78, 5.35, 18.07], [0.0, 5.38, 19.14], [1.77, 3.62, 19.7], [-0.02, 3.62, 20.62], [-0.43, 5.39, 21.63], [1.38, 3.65, 22.45], [1.77, 5.38, 23.34], [-0.19, 5.37, 24.26], [1.76, 7.14, 6.72], [-1.8, 1.79, 7.67], [-0.02, 8.92, 8.6], [1.76, 7.14, 9.33], [-0.02, 7.13, 10.3], [-0.0, 8.91, 11.3], [1.78, 7.13, 11.9], [-1.78, 1.78, 12.91], [-3.56, 1.78, 13.95], [1.78, 7.13, 14.45], [0.0, 7.13, 15.49], [-3.56, 1.78, 16.53], [1.78, 7.13, 17.03], [-1.78, 1.78, 18.07], [-3.56, 1.82, 19.15], [1.77, 7.17, 19.69], [-0.01, 7.14, 20.62], [-0.23, 8.91, 21.71], [1.45, 7.09, 22.42], [-1.85, 1.78, 23.18], [-3.58, 1.89, 24.34], [-3.25, 9.0, 41.28], [-2.36, 6.32, 41.28], [-1.47, 8.1, 41.16], [-3.25, 8.99, 39.19], [-2.37, 6.32, 39.19], [-4.14, 7.21, 38.93], [-1.47, 8.1, 36.95], [-3.26, 8.99, 36.95], [-2.36, 6.32, 36.95], [-4.15, 7.21, 34.87], [-3.25, 8.99, 34.78], [-2.37, 6.32, 34.78], [-1.47, 8.1, 32.77], [-3.26, 8.99, 32.61], [-2.37, 6.32, 32.61], [-4.16, 7.22, 30.72], [-1.6, 8.25, 30.6], [-1.56, 8.09, 28.62], [-3.48, 8.7, 28.46], [-2.11, 6.17, 28.86], [-1.49, 7.79, 26.7], [-3.97, 6.97, 26.46], [-5.04, 5.43, 41.28], [-4.15, 2.76, 41.28], [-3.25, 4.54, 41.16], [-5.03, 5.42, 39.19], [-4.15, 2.75, 39.19], [-5.93, 3.64, 38.93], [-3.26, 4.54, 36.95], [-5.04, 5.43, 36.95], [-4.14, 2.75, 36.95], [-5.93, 3.64, 34.87], [-5.04, 5.43, 34.78], [-4.15, 2.75, 34.78], [-3.26, 4.54, 32.77], [-5.04, 5.43, 32.61], [-4.15, 2.75, 32.61], [-5.93, 3.66, 30.75], [-3.26, 4.37, 30.61], [-3.28, 4.52, 28.63], [-4.84, 5.72, 28.71], [-4.48, 2.89, 28.42], [-2.95, 4.61, 26.75], [-6.49, 3.67, 26.41], [0.31, 7.21, 41.28], [1.2, 4.54, 41.28], [2.09, 6.32, 41.16], [0.31, 7.21, 39.19], [1.2, 4.53, 39.19], [-0.58, 5.43, 38.93], [2.09, 6.32, 36.95], [0.31, 7.21, 36.95], [1.2, 4.53, 36.95], [-0.58, 5.43, 34.87], [0.31, 7.21, 34.78], [1.2, 4.54, 34.78], [2.09, 6.32, 32.77], [0.31, 7.21, 32.61], [1.2, 4.54, 32.61], [-0.6, 5.39, 30.77], [2.17, 6.34, 30.61], [2.02, 6.32, 28.64], [0.39, 7.53, 28.81], [0.86, 4.72, 28.75], [1.84, 6.56, 26.7], [-0.52, 5.38, 26.72], [-1.47, 3.65, 41.28], [-0.58, 0.97, 41.28], [0.31, 2.76, 41.16], [-1.47, 3.64, 39.19], [-0.58, 0.97, 39.19], [-2.36, 1.86, 38.93], [0.31, 2.75, 36.95], [-1.47, 3.64, 36.95], [-0.58, 0.97, 36.95], [-2.37, 1.86, 34.87], [-1.47, 3.64, 34.78], [-0.58, 0.97, 34.78], [0.31, 2.75, 32.77], [-1.47, 3.65, 32.61], [-0.58, 0.97, 32.61], [-2.36, 1.88, 30.78], [0.36, 2.73, 30.61], [0.31, 2.73, 28.61], [-1.6, 3.28, 28.66], [-0.27, 0.82, 28.6], [0.59, 2.85, 26.73], [-2.72, 1.88, 26.71]], "relaxed_positions_A": [[-1.81, 3.57, 6.72], [-1.8, 5.35, 7.67], [-3.59, 5.36, 8.6], [-1.8, 3.57, 9.33], [-3.59, 3.56, 10.3], [-3.57, 5.35, 11.3], [-1.78, 3.56, 11.9], [-1.78, 5.35, 12.91], [-3.56, 5.35, 13.95], [-1.78, 3.56, 14.45], [-3.56, 3.56, 15.49], [-3.56, 5.35, 16.53], [-1.78, 3.56, 17.03], [-1.78, 5.35, 18.07], [-3.56, 5.31, 19.09], [-1.79, 3.52, 19.67], [-3.58, 3.56, 20.63], [-3.74, 5.34, 21.65], [-1.85, 3.63, 22.33], [-1.93, 5.47, 23.18], [-3.66, 5.7, 24.2], [-1.81, 7.14, 6.72], [-1.8, 8.92, 7.67], [-3.59, 8.92, 8.6], [-1.8, 7.14, 9.33], [-3.59, 7.13, 10.3], [-3.57, 8.91, 11.3], [-1.78, 7.13, 11.9], [-1.78, 8.91, 12.91], [-3.56, 8.91, 13.95], [-1.78, 7.13, 14.45], [-3.56, 7.13, 15.49], [-3.56, 8.91, 16.53], [-1.78, 7.13, 17.03], [-1.78, 8.91, 18.07], [-3.56, 8.87, 19.1], [-1.78, 7.11, 19.65], [-3.54, 7.14, 20.67], [-3.97, 8.87, 21.61], [-1.94, 7.28, 22.31], [-1.7, 9.07, 23.56], [-3.68, 8.83, 24.34], [-5.37, 3.57, 6.72], [-5.37, 5.35, 7.67], [-0.02, 1.79, 8.6], [-5.37, 3.57, 9.33], [3.54, 7.13, 10.3], [-0.0, 1.78, 11.3], [-5.34, 3.56, 11.9], [-5.35, 5.35, 12.91], [0.0, 1.78, 13.95], [-5.35, 3.56, 14.45], [0.0, 0.0, 15.49], [0.0, 1.78, 16.53], [-5.35, 3.56, 17.03], [-5.35, 5.35, 18.07], [-0.01, 1.72, 19.07], [-5.36, 3.53, 19.61], [-3.58, 10.63, 20.63], [-0.1, 1.72, 21.63], [-5.48, 3.41, 22.19], [-5.43, 5.15, 23.26], [-0.14, 1.62, 24.29], [1.76, 3.57, 6.72], [1.76, 5.35, 7.67], [-0.02, 5.36, 8.6], [1.76, 3.57, 9.33], [-0.02, 3.56, 10.3], [-0.0, 5.35, 11.3], [-5.34, 7.13, 11.9], [1.78, 5.35, 12.91], [0.0, 5.35, 13.95], [1.78, 3.56, 14.45], [0.0, 3.56, 15.49], [0.0, 5.35, 16.53], [1.78, 3.56, 17.03], [1.78, 5.35, 18.07], [0.0, 5.26, 19.08], [1.77, 3.5, 19.71], [0.0, 3.59, 20.71], [-0.16, 5.4, 21.63], [1.43, 3.54, 22.51], [1.69, 5.34, 23.27], [-0.2, 5.48, 24.25], [1.76, 7.14, 6.72], [-1.8, 1.79, 7.67], [-0.02, 8.92, 8.6], [1.76, 7.14, 9.33], [-0.02, 7.13, 10.3], [-0.0, 8.91, 11.3], [1.78, 7.13, 11.9], [-1.78, 1.78, 12.91], [-3.56, 1.78, 13.95], [1.78, 7.13, 14.45], [0.0, 7.13, 15.49], [-3.56, 1.78, 16.53], [1.78, 7.13, 17.03], [-1.78, 1.78, 18.07], [-3.57, 1.77, 19.1], [1.75, 7.1, 19.63], [-0.0, 7.18, 20.68], [0.01, 8.94, 21.68], [1.62, 7.11, 22.32], [-1.76, 1.79, 23.14], [-3.39, 1.79, 24.33], [-3.29, 9.17, 41.24], [-2.4, 6.5, 41.24], [-1.51, 8.28, 41.12], [-3.29, 9.17, 39.16], [-2.4, 6.49, 39.16], [-4.18, 7.39, 38.89], [-1.51, 8.28, 36.91], [-3.29, 9.17, 36.91], [-2.4, 6.49, 36.91], [-4.19, 7.39, 34.83], [-3.29, 9.17, 34.74], [-2.4, 6.5, 34.74], [-1.51, 8.28, 32.73], [-3.29, 9.17, 32.58], [-2.4, 6.5, 32.58], [-4.2, 7.38, 30.61], [-1.6, 8.41, 30.56], [-1.59, 8.26, 28.56], [-3.5, 8.9, 28.46], [-2.19, 6.37, 28.8], [-1.57, 8.03, 26.62], [-4.02, 7.11, 26.37], [-5.07, 5.61, 41.24], [-4.19, 2.93, 41.24], [-3.29, 4.72, 41.12], [-5.07, 5.6, 39.16], [-4.19, 2.93, 39.16], [-5.97, 3.82, 38.89], [-3.29, 4.71, 36.91], [-5.08, 5.6, 36.91], [-4.18, 2.93, 36.91], [-5.97, 3.82, 34.83], [-5.08, 5.6, 34.74], [-4.19, 2.93, 34.74], [-3.29, 4.71, 32.73], [-5.08, 5.61, 32.58], [-4.19, 2.93, 32.58], [-5.97, 3.84, 30.64], [-3.32, 4.6, 30.59], [-3.31, 4.68, 28.58], [-4.91, 5.85, 28.63], [-4.48, 3.05, 28.42], [-2.95, 4.76, 26.73], [-6.48, 3.73, 26.34], [0.27, 7.39, 41.24], [1.16, 4.72, 41.24], [2.05, 6.5, 41.12], [0.27, 7.38, 39.16], [1.16, 4.71, 39.16], [-0.62, 5.6, 38.89], [2.05, 6.5, 36.91], [0.27, 7.39, 36.91], [1.16, 4.71, 36.91], [-0.62, 5.6, 34.83], [0.27, 7.39, 34.74], [1.16, 4.71, 34.74], [2.05, 6.5, 32.73], [0.27, 7.39, 32.58], [1.16, 4.71, 32.58], [-0.65, 5.57, 30.67], [2.12, 6.54, 30.58], [2.0, 6.49, 28.59], [0.33, 7.66, 28.73], [0.87, 4.87, 28.75], [1.81, 6.65, 26.67], [-0.54, 5.57, 26.68], [-1.51, 3.83, 41.24], [-0.62, 1.15, 41.24], [0.27, 2.94, 41.12], [-1.51, 3.82, 39.16], [-0.62, 1.15, 39.16], [-2.4, 2.04, 38.89], [0.27, 2.93, 36.91], [-1.51, 3.82, 36.91], [-0.62, 1.15, 36.91], [-2.4, 2.04, 34.83], [-1.51, 3.82, 34.74], [-0.62, 1.15, 34.74], [0.27, 2.93, 32.73], [-1.51, 3.82, 32.58], [-0.62, 1.15, 32.58], [-2.4, 2.04, 30.68], [0.33, 2.89, 30.59], [0.28, 2.91, 28.56], [-1.62, 3.5, 28.69], [-0.37, 1.02, 28.57], [0.47, 3.1, 26.69], [-2.68, 2.07, 26.67]], "largest_force_eV_per_A": 0.073}, "run_times": ["structure search with the learned potential PET-MAD and D3 (193 atoms): 494 s on 16 vCPUs (AMD EPYC).", "r²SCAN+rVV10 potentials and edges of a bulk crystal in our DFT code (6 atoms): 4 s on 16 vCPUs (AMD EPYC).", "HSE06 band edges of a bulk crystal in our DFT code (6 atoms): 7 s on 16 vCPUs (AMD EPYC).", "r²SCAN+rVV10 relaxation of a slab in our DFT code, 3 runs (105 to 193 atoms): 100 to 1,419 s each on 16 vCPUs (AMD EPYC, Intel Xeon).", "r²SCAN+rVV10 single point of a slab in our DFT code, 2 runs (105 to 193 atoms): 112 to 679 s each on 16 vCPUs (AMD EPYC, Intel Xeon).", "r²SCAN+rVV10 relaxation of a slab in our DFT code, 5 runs (88 to 193 atoms): 400 to 4,483 s each on 16 vCPUs (AMD EPYC, Intel Xeon).", "r²SCAN+rVV10 single point of a slab in our DFT code, 3 runs (88 to 193 atoms): 238 to 3,936 s each on 16 vCPUs (AMD EPYC)."]}